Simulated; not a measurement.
{"material": "P6₃/mmc MoSe₂(0001) on P4₂/mnm GeO₂(100)", "family": "junctions of semiconductors and insulators", "design": {"substrate": "GeO2", "film": "MoSe2", "fit": 1}, "method": "One abrupt interface between two stoichiometric slabs in vacuum, at 0 K, with the film strained to the substrate. Indices are on the axes of each space group's standard setting. Each crystal was relaxed beforehand in r²SCAN+rVV10 in VASP. The learned potential PET-MAD ranked its faces and endings, and with D3 chose the arrangement, and but for magnetic metals and some other magnets set the film's thinning and inner displacements and each slab's far face, which DFT holds as they are. r²SCAN+rVV10 in our DFT code (PAW, 480 eV, dipole correction) relaxed up to 6 Å on each side of the interface, and the same atoms of each slab alone, for up to three pairs of endings. The values are those of the pair with the highest work of separation less the cost of its two cuts, which is the potential's less what the bare slabs gain in DFT. Band edges are those of the unstrained bulk crystals in HSE06, plus any spin–orbit shift from r²SCAN in VASP, lined up by the atoms' potentials in each slab's middle, and followed to the interface along any field there.", "check_against_measurements": {"summary": "The valence offsets were compared with published measurements on 103 pairs, whatever face was measured, and the conduction offsets on 40, many of them derived from measured gaps. They were 0.91 and 0.93 eV off (root mean square). Half of the valence offsets were within 0.38 eV, but 19 missed by over 1 eV, and the worst by 3.9 eV. Sorted afterwards, those with a face that is said to be made neutral by a partly filled plane, or with a warning of a field, did no better than predicting no change, and those with a gap of over 6 eV were about 1.2 eV off. The work and the dipole are unchecked. About a fifth of the library was added after this comparison: most of its magnets, ordered alloys and semimetals, every crystal of over 24 atoms, and those with Pr, Nd or a noble gas.", "properties": {"valence offset": {"bar": "missed, with a mean error in a change of 0.92 eV, against a bar of 0.35 and 1.76 for predicting no change", "least_change_taken_as_resolved": "0.95 eV"}, "conduction offset": {"bar": "missed, with a mean error in a change of 0.70 eV, against a bar of 0.35 and 1.42 for predicting no change", "least_change_taken_as_resolved": "0.95 eV"}}}, "warnings": ["Nothing tests how far the two crystals would react in time, or whether this interface could be grown. Other faces, endings or oxygen contents can give very different values."], "caution": "Some of these results are doubtful; see the notes after them.", "substrate": {"formula": "GeO2", "space_group": "P4_2/mnm", "lattice_lengths_A": [4.4, 4.4, 2.875], "face": "(100)", "cells_in_the_ending": 1, "outer_planes_before_relaxing": "O, Ge at 0.9 Å, O at 1.7 Å, O at 2.2 Å", "on_the_relaxed_bare_face": "each element's outermost atom lies at a depth of 0.0 Å for O and 1.0 Å for Ge", "hse06_gap_eV": 3.75, "r2scan_rvv10_gap_without_spin_orbit_coupling_eV": 2.51, "spin_orbit_coupling_included": true, "bare_ionisation_energy_eV": 9.59, "bare_electron_affinity_eV": 5.84}, "film": {"formula": "MoSe2", "space_group": "P6_3/mmc", "lattice_lengths_A": [3.31, 3.31, 13.126], "face": "(0001)", "cells_in_the_ending": 1, "outer_planes_before_relaxing": "Se, Mo at 1.7 Å", "on_the_relaxed_bare_face": "each element's outermost atom lies at a depth of 0.0 Å for Se and 1.7 Å for Mo", "note": "The lattice lengths are the unstrained crystal's, and the bare levels the strained film's.", "hse06_gap_eV": 1.4, "r2scan_rvv10_gap_without_spin_orbit_coupling_eV": 1.0, "spin_orbit_coupling_included": true, "bare_ionisation_energy_eV": 5.4, "bare_electron_affinity_eV": 4.0}, "fit": "8 cells of MoSe₂(0001) on 6 of GeO₂(100), with [1-100] along [001], in 75.9 Å² and 240 atoms; the film is strained by +0.3% and −0.3% in the plane and +0.3% along its normal", "values": {"valence_offset_eV": 3.74, "conduction_offset_eV": 1.39, "work_of_separation_J_per_m2": 0.32, "shortest_distance_across_A": 3.17, "interface_dipole_eV": -0.45, "alignment": "staggered (type II), with the lower conduction edge in GeO₂ and the higher valence edge in MoSe₂"}, "standard_errors": {"valence_offset_eV": 0.2, "conduction_offset_eV": 0.2, "interface_dipole_eV": 0.2}, "definitions": {"valence_offset_eV": "The film's valence edge less the substrate's.", "conduction_offset_eV": "The film's conduction edge less the substrate's.", "work_of_separation_J_per_m2": "The energy to part the interface into two relaxed slabs, with the film still strained.", "shortest_distance_across_A": "The shortest distance between an atom of the substrate and one of the film.", "interface_dipole_eV": "How far joining raises the film's levels against the substrate's, from where a common vacuum level puts them.", "standard_errors": "Rough allowances for tied endings, a field in a slab, charge in r²SCAN's bands or a semimetal's gap on the k-mesh. They aren't statistical, and leave out the method's own error."}, "search": ["the learned potential PET-MAD, with D3's dispersion, relaxed 32 placings, and has a work of separation of 0.47 J/m² for this one", "GeO₂ ends, before relaxing and in one cell of its face, in O, Ge at 0.9 Å, O at 1.7 Å, O at 2.2 Å", "MoSe₂ ends, before relaxing and in one cell of its face, in Se, Mo at 1.7 Å"], "other_endings": [], "bonding": "shortest distance across 3.17 Å (Se–O, the film's atom first); contacts within 1.17 times their covalent radii and 0.7 Å of both atoms' shortest: none", "structure": {"cell_A": [[5.751, 0.0, 0.0], [0.0, 13.199, 0.0], [0.0, 0.0, 57.6]], "symbols": "O Ge O O Ge O O Ge O O Ge O O Ge O O Ge O O Ge O O Ge O O Ge O O Ge O O Ge O O Ge O O Ge O O Ge O O Ge O O Ge O O Ge O O Ge O O Ge O O Ge O O Ge O O Ge O O Ge O O Ge O O Ge O O Ge O O Ge O O Ge O O Ge O O Ge O O Ge O O Ge O O Ge O O Ge O O Ge O O Ge O O Ge O O Ge O O Ge O O Ge O O Ge O O Ge O O Ge O O Ge O O Ge O O Ge O O Ge O O Ge O Se Mo Se Se Mo Se Se Mo Se Se Mo Se Se Mo Se Se Mo Se Se Mo Se Se Mo Se Se Mo Se Se Mo Se Se Mo Se Se Mo Se Se Mo Se Se Mo Se Se Mo Se Se Mo Se Se Mo Se Se Mo Se Se Mo Se Se Mo Se Se Mo Se Se Mo Se Se Mo Se Se Mo Se Se Mo Se Se Mo Se Se Mo Se Se Mo Se Se Mo Se Se Mo Se Se Mo Se Se Mo Se", "substrate_atoms": 144, "positions_from_the_learned_potential_A": [[5.75, 1.6, 7.21], [1.44, 2.12, 8.18], [0.0, 3.2, 8.95], [1.44, 0.92, 9.56], [0.0, 0.0, 10.38], [1.44, 3.54, 11.22], [5.75, 1.34, 11.73], [1.44, 2.2, 12.58], [0.0, 3.06, 13.44], [1.44, 0.86, 13.92], [0.0, 0.0, 14.78], [1.44, 3.54, 15.64], [0.0, 1.34, 16.12], [1.44, 2.2, 16.98], [0.0, 3.06, 17.84], [1.44, 0.86, 18.32], [0.0, 0.0, 19.18], [1.44, 3.55, 20.05], [5.75, 1.34, 20.55], [1.44, 2.21, 21.37], [5.75, 3.12, 22.22], [1.44, 1.01, 22.82], [0.0, 13.13, 23.57], [1.44, 3.82, 24.57], [5.75, 6.0, 7.21], [1.44, 6.52, 8.18], [0.0, 7.6, 8.95], [1.44, 5.32, 9.56], [0.0, 4.4, 10.38], [1.44, 7.94, 11.22], [5.75, 5.74, 11.73], [1.44, 6.6, 12.58], [0.0, 7.46, 13.44], [1.44, 5.26, 13.92], [0.0, 4.4, 14.78], [1.44, 7.94, 15.64], [0.0, 5.74, 16.12], [1.44, 6.6, 16.98], [0.0, 7.46, 17.84], [1.44, 5.26, 18.32], [0.0, 4.4, 19.18], [1.44, 7.95, 20.05], [5.75, 5.74, 20.55], [1.44, 6.61, 21.37], [0.0, 7.52, 22.22], [1.44, 5.41, 22.82], [0.0, 4.33, 23.57], [1.44, 8.22, 24.58], [5.75, 10.4, 7.21], [1.44, 10.92, 8.18], [0.0, 12.0, 8.95], [1.44, 9.72, 9.56], [0.0, 8.8, 10.38], [1.44, 12.34, 11.22], [5.75, 10.14, 11.73], [1.44, 11.0, 12.58], [0.0, 11.85, 13.44], [1.44, 9.65, 13.92], [0.0, 8.8, 14.78], [1.44, 12.34, 15.64], [0.0, 10.14, 16.12], [1.44, 11.0, 16.98], [0.0, 11.85, 17.84], [1.44, 9.65, 18.32], [0.0, 8.8, 19.18], [1.44, 12.35, 20.05], [5.75, 10.14, 20.55], [1.44, 11.01, 21.37], [5.75, 11.92, 22.22], [1.44, 9.81, 22.82], [0.0, 8.74, 23.57], [1.44, 12.61, 24.57], [2.87, 1.6, 7.21], [4.31, 2.12, 8.18], [2.88, 3.2, 8.95], [4.31, 0.92, 9.56], [2.88, 0.0, 10.38], [4.31, 3.54, 11.22], [2.88, 1.34, 11.73], [4.31, 2.2, 12.58], [2.88, 3.06, 13.44], [4.31, 0.86, 13.92], [2.88, 0.0, 14.78], [4.31, 3.54, 15.64], [2.88, 1.34, 16.12], [4.31, 2.2, 16.98], [2.88, 3.06, 17.84], [4.31, 0.86, 18.32], [2.88, 0.0, 19.18], [4.31, 3.55, 20.05], [2.87, 1.34, 20.55], [4.31, 2.21, 21.37], [2.88, 3.12, 22.22], [4.31, 1.01, 22.82], [2.88, 13.13, 23.57], [4.31, 3.82, 24.58], [2.87, 6.0, 7.21], [4.31, 6.52, 8.18], [2.88, 7.6, 8.95], [4.31, 5.32, 9.56], [2.88, 4.4, 10.38], [4.31, 7.94, 11.22], [2.88, 5.74, 11.73], [4.31, 6.6, 12.58], [2.88, 7.46, 13.44], [4.31, 5.26, 13.92], [2.88, 4.4, 14.78], [4.31, 7.94, 15.64], [2.88, 5.74, 16.12], [4.31, 6.6, 16.98], [2.88, 7.46, 17.84], [4.31, 5.26, 18.32], [2.88, 4.4, 19.18], [4.31, 7.95, 20.05], [2.87, 5.74, 20.56], [4.31, 6.61, 21.37], [2.87, 7.52, 22.22], [4.31, 5.41, 22.82], [2.88, 4.34, 23.57], [4.31, 8.22, 24.57], [2.87, 10.4, 7.21], [4.31, 10.92, 8.18], [2.88, 12.0, 8.95], [4.31, 9.72, 9.56], [2.88, 8.8, 10.38], [4.31, 12.34, 11.22], [2.88, 10.14, 11.73], [4.31, 11.0, 12.58], [2.88, 11.85, 13.44], [4.31, 9.65, 13.92], [2.88, 8.8, 14.78], [4.31, 12.34, 15.64], [2.88, 10.14, 16.12], [4.31, 11.0, 16.98], [2.88, 11.85, 17.84], [4.31, 9.65, 18.32], [2.88, 8.8, 19.18], [4.31, 12.35, 20.05], [2.87, 10.14, 20.55], [4.31, 11.01, 21.37], [2.88, 11.92, 22.22], [4.31, 9.81, 22.82], [2.88, 8.74, 23.57], [4.32, 12.62, 24.57], [0.98, 2.43, 50.39], [1.94, 0.78, 48.74], [0.98, 2.43, 47.09], [1.94, 0.78, 43.79], [0.98, 2.43, 42.13], [1.94, 0.78, 40.47], [0.98, 2.42, 37.22], [1.94, 0.77, 35.56], [0.98, 2.42, 33.9], [0.02, 0.78, 30.68], [4.81, 2.43, 29.03], [0.02, 0.78, 27.37], [0.98, 5.73, 50.39], [1.94, 4.08, 48.74], [0.98, 5.73, 47.09], [1.94, 4.08, 43.79], [0.98, 5.73, 42.13], [1.94, 4.08, 40.47], [0.98, 5.72, 37.22], [1.94, 4.07, 35.56], [0.98, 5.72, 33.9], [0.02, 4.08, 30.68], [4.81, 5.73, 29.04], [0.02, 4.08, 27.39], [3.86, 4.08, 50.39], [4.82, 2.43, 48.74], [3.86, 4.08, 47.09], [4.82, 2.43, 43.79], [3.86, 4.08, 42.13], [4.82, 2.43, 40.47], [3.85, 4.07, 37.22], [4.82, 2.42, 35.56], [3.86, 4.07, 33.9], [2.89, 2.43, 30.68], [1.94, 4.08, 29.03], [2.9, 2.43, 27.37], [0.98, 9.03, 50.39], [1.94, 7.38, 48.74], [0.98, 9.03, 47.09], [1.94, 7.38, 43.79], [0.98, 9.03, 42.13], [1.94, 7.38, 40.47], [0.98, 9.02, 37.22], [1.94, 7.37, 35.56], [0.98, 9.02, 33.9], [0.02, 7.38, 30.68], [4.81, 9.03, 29.03], [0.02, 7.37, 27.38], [3.86, 7.38, 50.39], [4.82, 5.73, 48.74], [3.86, 7.38, 47.09], [4.82, 5.73, 43.79], [3.86, 7.38, 42.13], [4.82, 5.73, 40.47], [3.85, 7.37, 37.22], [4.82, 5.72, 35.56], [3.86, 7.37, 33.9], [2.89, 5.73, 30.68], [1.93, 7.38, 29.03], [2.9, 5.73, 27.36], [0.98, 12.33, 50.39], [1.94, 10.68, 48.74], [0.98, 12.33, 47.09], [1.94, 10.68, 43.79], [0.98, 12.33, 42.13], [1.94, 10.68, 40.47], [0.98, 12.32, 37.22], [1.94, 10.67, 35.56], [0.98, 12.32, 33.9], [0.02, 10.68, 30.68], [4.81, 12.32, 29.03], [0.02, 10.68, 27.36], [3.86, 10.68, 50.39], [4.82, 9.03, 48.74], [3.86, 10.68, 47.09], [4.82, 9.03, 43.79], [3.86, 10.68, 42.13], [4.82, 9.03, 40.47], [3.85, 10.67, 37.22], [4.82, 9.02, 35.56], [3.86, 10.67, 33.9], [2.9, 9.03, 30.68], [1.93, 10.68, 29.04], [2.89, 9.03, 27.38], [3.86, 0.78, 50.39], [4.82, 12.33, 48.74], [3.86, 0.78, 47.09], [4.82, 12.33, 43.79], [3.86, 0.78, 42.13], [4.82, 12.33, 40.47], [3.85, 0.77, 37.22], [4.82, 12.32, 35.56], [3.86, 0.77, 33.9], [2.9, 12.33, 30.68], [1.94, 0.78, 29.03], [2.89, 12.32, 27.39]], "relaxed_positions_A": [[5.75, 1.6, 7.21], [1.44, 2.12, 8.18], [0.0, 3.2, 8.95], [1.44, 0.92, 9.56], [0.0, 0.0, 10.38], [1.44, 3.54, 11.22], [5.75, 1.34, 11.73], [1.44, 2.2, 12.58], [0.0, 3.06, 13.44], [1.44, 0.86, 13.92], [0.0, 0.0, 14.78], [1.44, 3.54, 15.64], [0.0, 1.34, 16.12], [1.44, 2.2, 16.98], [0.0, 3.06, 17.84], [1.44, 0.86, 18.32], [0.0, 0.0, 19.18], [1.44, 3.54, 20.03], [5.75, 1.34, 20.54], [1.44, 2.2, 21.38], [5.75, 3.12, 22.19], [1.44, 1.01, 22.81], [0.01, 13.13, 23.58], [1.44, 3.78, 24.53], [5.75, 6.0, 7.21], [1.44, 6.52, 8.18], [0.0, 7.6, 8.95], [1.44, 5.32, 9.56], [0.0, 4.4, 10.38], [1.44, 7.94, 11.22], [5.75, 5.74, 11.73], [1.44, 6.6, 12.58], [0.0, 7.46, 13.44], [1.44, 5.26, 13.92], [0.0, 4.4, 14.78], [1.44, 7.94, 15.64], [0.0, 5.74, 16.12], [1.44, 6.6, 16.98], [0.0, 7.46, 17.84], [1.44, 5.26, 18.32], [0.0, 4.4, 19.18], [1.44, 7.94, 20.03], [5.75, 5.75, 20.53], [1.44, 6.6, 21.38], [0.0, 7.52, 22.19], [1.44, 5.4, 22.81], [0.0, 4.32, 23.57], [1.44, 8.18, 24.54], [5.75, 10.4, 7.21], [1.44, 10.92, 8.18], [0.0, 12.0, 8.95], [1.44, 9.72, 9.56], [0.0, 8.8, 10.38], [1.44, 12.34, 11.22], [5.75, 10.14, 11.73], [1.44, 11.0, 12.58], [0.0, 11.85, 13.44], [1.44, 9.65, 13.92], [0.0, 8.8, 14.78], [1.44, 12.34, 15.64], [0.0, 10.14, 16.12], [1.44, 11.0, 16.98], [0.0, 11.85, 17.84], [1.44, 9.65, 18.32], [0.0, 8.8, 19.18], [1.44, 12.33, 20.03], [5.75, 10.14, 20.54], [1.44, 11.0, 21.38], [5.76, 11.93, 22.19], [1.44, 9.8, 22.81], [0.0, 8.72, 23.58], [1.45, 12.58, 24.55], [2.87, 1.6, 7.21], [4.31, 2.12, 8.18], [2.88, 3.2, 8.95], [4.31, 0.92, 9.56], [2.88, 0.0, 10.38], [4.31, 3.54, 11.22], [2.88, 1.34, 11.73], [4.31, 2.2, 12.58], [2.88, 3.06, 13.44], [4.31, 0.86, 13.92], [2.88, 0.0, 14.78], [4.31, 3.54, 15.64], [2.88, 1.34, 16.12], [4.31, 2.2, 16.98], [2.88, 3.06, 17.84], [4.31, 0.86, 18.32], [2.88, 0.0, 19.18], [4.31, 3.54, 20.03], [2.88, 1.34, 20.54], [4.31, 2.2, 21.38], [2.88, 3.13, 22.19], [4.32, 1.01, 22.82], [2.88, 13.12, 23.58], [4.32, 3.78, 24.54], [2.87, 6.0, 7.21], [4.31, 6.52, 8.18], [2.88, 7.6, 8.95], [4.31, 5.32, 9.56], [2.88, 4.4, 10.38], [4.31, 7.94, 11.22], [2.88, 5.74, 11.73], [4.31, 6.6, 12.58], [2.88, 7.46, 13.44], [4.31, 5.26, 13.92], [2.88, 4.4, 14.78], [4.31, 7.94, 15.64], [2.88, 5.74, 16.12], [4.31, 6.6, 16.98], [2.88, 7.46, 17.84], [4.31, 5.26, 18.32], [2.88, 4.4, 19.18], [4.31, 7.93, 20.02], [2.88, 5.74, 20.53], [4.32, 6.6, 21.38], [2.88, 7.52, 22.19], [4.32, 5.4, 22.8], [2.88, 4.32, 23.57], [4.32, 8.18, 24.55], [2.87, 10.4, 7.21], [4.31, 10.92, 8.18], [2.88, 12.0, 8.95], [4.31, 9.72, 9.56], [2.88, 8.8, 10.38], [4.31, 12.34, 11.22], [2.88, 10.14, 11.73], [4.31, 11.0, 12.58], [2.88, 11.85, 13.44], [4.31, 9.65, 13.92], [2.88, 8.8, 14.78], [4.31, 12.34, 15.64], [2.88, 10.14, 16.12], [4.31, 11.0, 16.98], [2.88, 11.85, 17.84], [4.31, 9.65, 18.32], [2.88, 8.8, 19.18], [4.31, 12.34, 20.03], [2.88, 10.14, 20.54], [4.32, 11.0, 21.38], [2.88, 11.92, 22.2], [4.32, 9.8, 22.81], [2.88, 8.72, 23.58], [4.32, 12.59, 24.54], [1.0, 2.43, 50.44], [1.96, 0.78, 48.78], [1.0, 2.43, 47.13], [1.95, 0.78, 43.83], [0.99, 2.43, 42.17], [1.95, 0.78, 40.51], [0.99, 2.42, 37.26], [1.95, 0.77, 35.6], [0.99, 2.42, 33.94], [0.02, 0.77, 30.64], [4.8, 2.42, 28.99], [0.02, 0.78, 27.33], [1.0, 5.73, 50.44], [1.96, 4.08, 48.78], [1.0, 5.73, 47.13], [1.95, 4.08, 43.83], [0.99, 5.73, 42.17], [1.95, 4.08, 40.51], [0.99, 5.72, 37.26], [1.95, 4.07, 35.6], [0.99, 5.72, 33.94], [0.02, 4.07, 30.64], [4.8, 5.72, 28.99], [0.02, 4.07, 27.35], [3.87, 4.08, 50.44], [4.83, 2.43, 48.78], [3.87, 4.08, 47.13], [4.83, 2.43, 43.83], [3.87, 4.08, 42.17], [4.83, 2.43, 40.51], [3.87, 4.07, 37.26], [4.83, 2.42, 35.6], [3.87, 4.07, 33.94], [2.89, 2.42, 30.64], [1.93, 4.07, 28.98], [2.89, 2.41, 27.33], [1.0, 9.03, 50.44], [1.96, 7.38, 48.78], [1.0, 9.03, 47.13], [1.95, 7.38, 43.83], [0.99, 9.03, 42.17], [1.95, 7.38, 40.51], [0.99, 9.02, 37.26], [1.95, 7.37, 35.6], [0.99, 9.02, 33.94], [0.02, 7.37, 30.64], [4.81, 9.02, 28.99], [0.02, 7.36, 27.34], [3.87, 7.38, 50.44], [4.83, 5.73, 48.78], [3.87, 7.38, 47.13], [4.83, 5.73, 43.83], [3.87, 7.38, 42.17], [4.83, 5.73, 40.51], [3.87, 7.37, 37.26], [4.83, 5.72, 35.6], [3.87, 7.37, 33.94], [2.89, 5.72, 30.64], [1.93, 7.37, 28.98], [2.89, 5.72, 27.32], [1.0, 12.33, 50.44], [1.96, 10.68, 48.78], [1.0, 12.33, 47.13], [1.95, 10.68, 43.83], [0.99, 12.33, 42.17], [1.95, 10.68, 40.51], [0.99, 12.32, 37.26], [1.95, 10.67, 35.6], [0.99, 12.32, 33.94], [0.01, 10.67, 30.64], [4.81, 12.32, 28.98], [0.02, 10.67, 27.32], [3.87, 10.68, 50.44], [4.83, 9.03, 48.78], [3.87, 10.68, 47.13], [4.83, 9.03, 43.83], [3.87, 10.68, 42.17], [4.83, 9.03, 40.51], [3.87, 10.67, 37.26], [4.83, 9.02, 35.6], [3.87, 10.67, 33.94], [2.89, 9.02, 30.64], [1.93, 10.67, 28.99], [2.89, 9.03, 27.34], [3.87, 0.78, 50.44], [4.83, 12.33, 48.78], [3.87, 0.78, 47.13], [4.83, 12.33, 43.83], [3.87, 0.78, 42.17], [4.83, 12.33, 40.51], [3.87, 0.77, 37.26], [4.83, 12.32, 35.6], [3.87, 0.77, 33.94], [2.89, 12.32, 30.64], [1.93, 0.77, 28.99], [2.89, 12.31, 27.35]], "largest_force_eV_per_A": 0.214}, "notes_on_the_results": {"warnings": ["In r²SCAN's narrower gaps the two crystals' bands overlap, so charge that passes between them may make the offsets too small.", "The joined cell has rearranged, moving an atom of Se in MoSe₂ by 1.9 Å, and another search could end elsewhere.", "Alone, the slab of MoSe₂ has rearranged, moving an atom of Se by 1.9 Å, much as in the joined cell. Its bare levels are that slab's, and the work is measured against it."]}, "run_times": ["structure search with the learned potential PET-MAD and D3 (240 atoms): 1,049 s on 16 vCPUs (AMD EPYC).", "r²SCAN+rVV10 potentials and edges of a bulk crystal in our DFT code, 2 runs (6 atoms): 4 to 5 s each on 16 vCPUs (AMD EPYC).", "HSE06 band edges of a bulk crystal in our DFT code, 2 runs (6 atoms): 5 to 9 s each on 16 vCPUs (AMD EPYC).", "r²SCAN+rVV10 relaxation of a slab in our DFT code, 3 runs (96 to 240 atoms): 136 to 2,598 s each on 16 vCPUs (AMD EPYC).", "r²SCAN+rVV10 single point of a slab in our DFT code, 3 runs (96 to 240 atoms): 63 to 787 s each on 16 vCPUs (AMD EPYC, Intel Xeon)."]}